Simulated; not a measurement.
{"formula": "Y6CuS4", "space_group": "Cmcm", "property": "orbital make-up of the electronic states", "method": {"name": "r²SCAN, with Löwdin's projections of the states", "program": "our DFT code", "known_error": "In our tests on 61 crystals, our DFT code and VASP agreed within 0.05 eV on a centre and 1 point on a share nine times in ten, but another choice of orbitals often changes a share by 10 to 60% of itself, and typically moves a centre by 0.1 eV, or by 0.3 for an early metal's d and 0.7 for a metal's p."}, "notes": ["Our DFT code projects the states on free atoms' orbitals, made orthogonal by Löwdin's method, and our own script averages over energy, so counts and shares are approximate.", "A shell's centre is the mean energy of the middle 80% of its filled states, over all its element's atoms, and its marks are the means around their 10% and 90% points. Its count includes its share of the bonds, so a formally empty shell has one too.", "Energies are from the Fermi level, and states are counted down to −12 eV, or −17 for Y 4d and S 3p. A shell may have gaps between its marks, so its centre is a mean and needn't be a level. Weight in a distant band can pull a mark far out, and the centre too.", "Densities of states are of both spins, and are converged to about 5%, except beside narrow peaks and in dips. Those at the Fermi level are averaged over about 0.1 eV, so beside a steep edge they take in its tail.", "The rest of the states lies in shells that aren't named, such as most elements' outer s, or in no orbital, as between the atoms. Most metals' empty p shells aren't projected on, so their neighbours' counts and shares take in part of that weight.", "The d shell of Y is wide enough to take in part of the neighbours' states, so its weight in the filled states and at the Fermi level can be too high."], "values": {"filled_shells": {"Y 4d": {"electrons_per_atom": 2.1, "centre_eV": -2.91, "lower_mark_eV": null, "upper_mark_eV": -0.3}, "Cu 3d": {"electrons_per_atom": 9.7, "centre_eV": -3.06, "lower_mark_eV": -3.2, "upper_mark_eV": -2.9}, "S 3p": {"electrons_per_atom": 4.6, "centre_eV": -5.39, "lower_mark_eV": -6.4, "upper_mark_eV": -4.5}}, "states_at_the_fermi_level_per_eV_per_atom": 0.5, "mean_states_per_eV_per_atom_in_ranges_from_the_fermi_level": {"−1.5 to 0 eV": 0.53, "−0.3 to 0 eV": 0.52, "0 to 0.3 eV": 0.59, "0 to 1.5 eV": 0.6}, "shares_at_the_fermi_level_percent": {"Y 4d": 81, "S 3p": 5, "Cu 3d": 2, "the rest": 12}, "states_at_the_fermi_level_per_eV_per_atom_of_its_element": {"Y 4d": 0.75, "Cu 3d": 0.12, "S 3p": 0.071}}, "structure": {"cell": {"a": 3.886, "b": 12.807, "c": 20.106}, "sites": [["Y", "4a", 0, 0, 0], ["Y", "4c", 0, 0.1727, 0.25], ["Y", "8f", 0, 0.2738, 0.5872], ["Y", "8f", 0, 0.449, 0.1646], ["Cu", "4c", 0, 0.8396, 0.25], ["S", "8f", 0, 0.0881, 0.1233], ["S", "8f", 0, 0.3607, 0.0394]], "relaxed_in": "r²SCAN", "starting_structure": "a guess, made by putting other elements into another crystal's structure, and relaxing or resizing it with learned potentials"}, "ground_state": {"method": "r²SCAN", "program": "our DFT code", "energy_above_hull_meV_per_atom": 0, "magnetic_order": "none"}, "notes_on_the_results": {"notes": ["Part of Y 4d lies far down, among the s bands, which pull its lower mark down to −9.2 eV, so that isn't given as a value.", "Within 1.5 eV of the Fermi level the density of states, per eV and atom and averaged over about 0.1 eV, is highest (0.77) at −1.10 eV. Within 1.5 eV of the Fermi level it is lowest (0.22) at the lower end of that range."]}, "run_times": {"this_property": ["Our DFT code, r²SCAN single point with density of states (22 atoms, 300 k-points, 1,296-point k-mesh for the density of states): 2.8 min on 16 vCPUs (AMD EPYC)."]}}